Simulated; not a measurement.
{"series": "Thermal ALD from Co(acac)3 and SiH4", "what_changes": "the film or its face", "about": "These values are gathered from the members' own records, and the series may have further members that aren't given here. A pair of members is compared in the methods that have both. The methods disagree on it if two put it in opposite orders, each by more than any stated margin, and it's otherwise too close to tell if one is within that margin. Signs are counted likewise. A percentage is null where the mean size is within the margin. Agreement between methods doesn't show that they're right.", "quantities": [{"quantity": "the lowest temperature at which one dose of the precursor by itself leaves a C atom a nm² in broken ligands, in K", "methods_and_checks": ["Our own mean-field simulations of thermal ALD on one face of the film, every 25 °C from 50 to 650 °C, with rate constants from plane-wave DFT: rev-vdW-DF2's structures and vibrations, and each functional's single points. Doses are 10 Pa of the precursor for 2 s and 100 Pa of each co-reactant for 10 s. optB88-vdW is close kin to rev-vdW-DF2, and RPBE has no dispersion, which can give a molecule a false barrier to landing. The model has only the film's own surface and buries free carbon only where a quantity says so, so it can miss the decomposition that ends a real window. It assumes that by-products never return, so that an uphill cycle can run, that a dose of Si or B limits itself, and that just one layer of a compound film can react in a cycle, and mixes freely. It also assumes that H and a co-reactant's own species don't crowd the precursor's, though in DFT's layers they do. Many windows rest on that, so a note gives rev-vdW-DF2's value with shared crowding where it differs. Each cycle has its own list of steps, whose choice can change a carbon-bearing precursor's growth hundreds of times, and decide whether there is any. A full layer can jam, since a step's products need their whole size in it, which can give a false lack of growth. Growth can be very sensitive to those sizes: making one residue 7% smaller cut one cycle's a hundredfold, and giving fragments that differ only in H their own sizes, in place of one, moved some onsets by over 200 K, in several functionals alike. Growth counts as the film's where it's near its composition, the precursor doesn't go on depositing with its residues, and no one foreign solid stays favoured, with over one atom a nm² of its foreign elements on the face, through all the doses (in unlimited growth, the precursor's) of the last cycle, or of most of the last ones where they swing. One usually is after some dose, so a real film may be impure. Growth doesn't count as self-limited where a longer dose of the precursor, or of a co-reactant with Al or Zn, was found to raise the deposit steeply, to several layers. All four functionals put every checked deposition from a halide, a carbonyl or RuO4 too far uphill, by about half of its enthalpy's mean size, so a lack of growth, or etching, may be false even where they agree. This model missed our pass mark against published processes (70% of each outcome right, and temperatures within 50 K, better than guessing their median and 75% in order). So did an earlier version, whose cases guided its changes. It ran at its own doses, on flat faces, and is fitted to no case, but wasn't built blind to any. Growth counted, self-limited or not, at any temperature that the paper tried, unless one foreign solid stayed favoured. The figures are rev-vdW-DF2's. Its new cases are too few for a pass. Of 6 processes that grew the metal, it grew it in 3, but all of those are just old cases with one more dose. In 6 that grew an oxide or a nitride, it grew no metal, but nothing else either. For 7 precursors, its temperatures of decomposition were a mean 219 K from the published ones (42% of the absolute temperature; +162 K with its sign), or 120 K (23%; +40 K) if their carbon can become graphite, against 85 K for guessing their median. Many of the published ones are only upper bounds, and one is disputed. On the old cases, which are no test of the changes, it grew the metal in 19 of the 24 that did (RPBE in 4, and rev-vdW-DF2 in 2 if every adsorbate crowds every other), and wrongly in 3 of the 11 that didn't. It was off by 78 K (16%; +58 K) in 18 lowest reported temperatures of growth, against 47 K for guessing, and by 267 K (50%; +255 K) in 8 of decomposition, or 126 K (24%; +37 K) with graphite, against 86 K. Temperatures outside 50 to 650 °C count as those ends, and without graphite 9 of the 15 precursors didn't decompose below 650 °C. Most of the processes that grew the metal burn the ligands of Ru, Rh or Ir, and none confirms the model's growth from a chloride, or of a silicide or an aluminide. The model also missed our pass mark on published processes for Co, Cu, Ni, Pt, W and four nitrides, with no silicide or aluminide among them. They were listed beforehand, but the model was then changed after runs on closely related cycles, and a few weren't calculated. In rev-vdW-DF2 it grew the metal in 13 of 15 that did (7 if every adsorbate crowds every other, and 4 in RPBE), though two of those were only a Cu precursor's own decomposition. The count stayed at 13 until more of nitrogen's steps were added, which made it 14, but that came after these results had been seen, so the gain is no test. It grew the metal in just 2 of 12 more that had been set aside as poorer tests. It grew a conducting nitride in 2 of 10 that did, and only from 450 °C. Of 28 that gave an oxide, another nitride or nothing, it wrongly grew the conductor in 11 (4 with that crowding), and nothing in 14. With O₂ or O₃ as the only co-reactant, all 12 processes of Co, Cu, Ni and W really gave oxides, but it gave the metal in 7. It was off by a mean 122 K (23% of the absolute temperature; +89 K with its sign) in 11 lowest reported temperatures of growth, most of all on the nitrides, against 79 K for guessing their median. In 11 temperatures of decomposition, many only bounds and none on Cu or Ni, it was off by 264 K (51%; +264 K), or 135 K (26%; +84 K) with graphite, against 66 K. Those figures count as 650 °C the 2 that didn't grow below that, and the 7 that didn't decompose (1 with graphite)."], "members": [{"member": "Co(0001)", "note": "None up to 923 K in RPBE. Perhaps lower in rev-vdW-DF2, r²SCAN+rVV10 and optB88-vdW. With no Hubbard U, rev-vdW-DF2 forms CoO from its elements with a static energy of -1.58 eV, 32% less in size than r²SCAN+rVV10's -2.33, so it may miss an oxide. As the precursor lands, a ligand already lets go of much of its hold on the metal, so its binding includes that, and its first barriers aren't those of the whole molecule. Whether a search finds such a form is partly chance, and can make similar precursors' binding differ by over 2 eV. The precursor's carbon has no sink in the model's main runs, so any that stays shuts the face, and limits the growth by assumption. A lack of deposition by the precursor alone, or a window's upper end, is therefore no sign that it's stable. In the other limit, if its carbon can also become graphite with no barrier, which may be too easy, the precursor alone first goes on depositing at 175 °C in rev-vdW-DF2. Only bare C atoms and chains become graphite, so any other fragments can jam the face, and delay that by over 100 K. Near or below the simulated amounts of C*, DFT's layers rebuild the face or react, so their saturation is unsure, and a real face may go on reacting.", "rev-vdW-DF2": 323.0, "r²SCAN+rVV10": 323.0, "optB88-vdW": 323.0}, {"member": "CoSi(100)", "note": "None up to 923 K in RPBE. Perhaps lower in rev-vdW-DF2, r²SCAN+rVV10 and optB88-vdW. The precursor's carbon has no sink in the model's main runs, so any that stays shuts the face, and limits the growth by assumption. A lack of deposition by the precursor alone, or a window's upper end, is therefore no sign that it's stable. In the other limit, if its carbon can also become graphite with no barrier, which may be too easy, the precursor alone first goes on depositing at 325 °C in rev-vdW-DF2. Only bare C atoms and chains become graphite, so any other fragments can jam the face, and delay that by over 100 K.", "rev-vdW-DF2": 323.0, "r²SCAN+rVV10": 323.0, "optB88-vdW": 323.0}, {"member": "CoSi₂(110)", "note": "None up to 923 K in RPBE. Perhaps lower in rev-vdW-DF2, r²SCAN+rVV10 and optB88-vdW. The precursor's carbon has no sink in the model's main runs, so any that stays shuts the face, and limits the growth by assumption. A lack of deposition by the precursor alone, or a window's upper end, is therefore no sign that it's stable. In the other limit, if its carbon can also become graphite with no barrier, which may be too easy, the precursor alone still stops up to 650 °C in rev-vdW-DF2. Other residues, or fragments that don't reach bare C, can still shut the face, so that is no sign of stability either.", "rev-vdW-DF2": 323.0, "r²SCAN+rVV10": 323.0, "optB88-vdW": 323.0}, {"member": "CoSi₂(111)", "note": "None up to 923 K in RPBE. Perhaps lower in rev-vdW-DF2, r²SCAN+rVV10 and optB88-vdW. Any metal from the precursor by itself grows at this compound face's rates, though it would soon cover the face, so such growth may be false. The precursor's carbon has no sink in the model's main runs, so any that stays shuts the face, and limits the growth by assumption. A lack of deposition by the precursor alone, or a window's upper end, is therefore no sign that it's stable. In the other limit, if its carbon can also become graphite with no barrier, which may be too easy, the precursor alone still stops up to 650 °C in rev-vdW-DF2. Other residues, or fragments that don't reach bare C, can still shut the face, so that is no sign of stability either.", "rev-vdW-DF2": 323.0, "r²SCAN+rVV10": 323.0, "optB88-vdW": 323.0}], "agreement": {"margin": 25.0, "all methods": {"on_each_member's_sign": {"agree": 4, "disagree": 0}, "on_each_pair's_order": {"agree": 0, "disagree": 0, "too_close_to_tell": 6}}, "r²SCAN+rVV10 against rev-vdW-DF2": {"on_each_member's_sign": {"agree": 4, "disagree": 0}, "on_each_pair's_order": {"agree": 0, "disagree": 0, "too_close_to_tell": 6}, "mean_difference": 0.0, "mean_absolute_difference_as_percent_of_the_mean_size": 0.0, "mean_absolute_difference_in_changes_between_members_as_percent_of_their_mean_size": null}, "optB88-vdW against rev-vdW-DF2": {"on_each_member's_sign": {"agree": 4, "disagree": 0}, "on_each_pair's_order": {"agree": 0, "disagree": 0, "too_close_to_tell": 6}, "mean_difference": 0.0, "mean_absolute_difference_as_percent_of_the_mean_size": 0.0, "mean_absolute_difference_in_changes_between_members_as_percent_of_their_mean_size": null}}}, {"quantity": "the lowest temperature at which the precursor by itself goes on depositing if its carbon can also become graphite with no barrier, in K", "methods_and_checks": ["Our own mean-field simulations of thermal ALD on one face of the film, every 25 °C from 50 to 650 °C, with rate constants from plane-wave DFT: rev-vdW-DF2's structures and vibrations, and each functional's single points. Doses are 10 Pa of the precursor for 2 s and 100 Pa of each co-reactant for 10 s. optB88-vdW is close kin to rev-vdW-DF2, and RPBE has no dispersion, which can give a molecule a false barrier to landing. The model has only the film's own surface and buries free carbon only where a quantity says so, so it can miss the decomposition that ends a real window. It assumes that by-products never return, so that an uphill cycle can run, that a dose of Si or B limits itself, and that just one layer of a compound film can react in a cycle, and mixes freely. It also assumes that H and a co-reactant's own species don't crowd the precursor's, though in DFT's layers they do. Many windows rest on that, so a note gives rev-vdW-DF2's value with shared crowding where it differs. Each cycle has its own list of steps, whose choice can change a carbon-bearing precursor's growth hundreds of times, and decide whether there is any. A full layer can jam, since a step's products need their whole size in it, which can give a false lack of growth. Growth can be very sensitive to those sizes: making one residue 7% smaller cut one cycle's a hundredfold, and giving fragments that differ only in H their own sizes, in place of one, moved some onsets by over 200 K, in several functionals alike. Growth counts as the film's where it's near its composition, the precursor doesn't go on depositing with its residues, and no one foreign solid stays favoured, with over one atom a nm² of its foreign elements on the face, through all the doses (in unlimited growth, the precursor's) of the last cycle, or of most of the last ones where they swing. One usually is after some dose, so a real film may be impure. Growth doesn't count as self-limited where a longer dose of the precursor, or of a co-reactant with Al or Zn, was found to raise the deposit steeply, to several layers. All four functionals put every checked deposition from a halide, a carbonyl or RuO4 too far uphill, by about half of its enthalpy's mean size, so a lack of growth, or etching, may be false even where they agree. This model missed our pass mark against published processes (70% of each outcome right, and temperatures within 50 K, better than guessing their median and 75% in order). So did an earlier version, whose cases guided its changes. It ran at its own doses, on flat faces, and is fitted to no case, but wasn't built blind to any. Growth counted, self-limited or not, at any temperature that the paper tried, unless one foreign solid stayed favoured. The figures are rev-vdW-DF2's. Its new cases are too few for a pass. Of 6 processes that grew the metal, it grew it in 3, but all of those are just old cases with one more dose. In 6 that grew an oxide or a nitride, it grew no metal, but nothing else either. For 7 precursors, its temperatures of decomposition were a mean 219 K from the published ones (42% of the absolute temperature; +162 K with its sign), or 120 K (23%; +40 K) if their carbon can become graphite, against 85 K for guessing their median. Many of the published ones are only upper bounds, and one is disputed. On the old cases, which are no test of the changes, it grew the metal in 19 of the 24 that did (RPBE in 4, and rev-vdW-DF2 in 2 if every adsorbate crowds every other), and wrongly in 3 of the 11 that didn't. It was off by 78 K (16%; +58 K) in 18 lowest reported temperatures of growth, against 47 K for guessing, and by 267 K (50%; +255 K) in 8 of decomposition, or 126 K (24%; +37 K) with graphite, against 86 K. Temperatures outside 50 to 650 °C count as those ends, and without graphite 9 of the 15 precursors didn't decompose below 650 °C. Most of the processes that grew the metal burn the ligands of Ru, Rh or Ir, and none confirms the model's growth from a chloride, or of a silicide or an aluminide. The model also missed our pass mark on published processes for Co, Cu, Ni, Pt, W and four nitrides, with no silicide or aluminide among them. They were listed beforehand, but the model was then changed after runs on closely related cycles, and a few weren't calculated. In rev-vdW-DF2 it grew the metal in 13 of 15 that did (7 if every adsorbate crowds every other, and 4 in RPBE), though two of those were only a Cu precursor's own decomposition. The count stayed at 13 until more of nitrogen's steps were added, which made it 14, but that came after these results had been seen, so the gain is no test. It grew the metal in just 2 of 12 more that had been set aside as poorer tests. It grew a conducting nitride in 2 of 10 that did, and only from 450 °C. Of 28 that gave an oxide, another nitride or nothing, it wrongly grew the conductor in 11 (4 with that crowding), and nothing in 14. With O₂ or O₃ as the only co-reactant, all 12 processes of Co, Cu, Ni and W really gave oxides, but it gave the metal in 7. It was off by a mean 122 K (23% of the absolute temperature; +89 K with its sign) in 11 lowest reported temperatures of growth, most of all on the nitrides, against 79 K for guessing their median. In 11 temperatures of decomposition, many only bounds and none on Cu or Ni, it was off by 264 K (51%; +264 K), or 135 K (26%; +84 K) with graphite, against 66 K. Those figures count as 650 °C the 2 that didn't grow below that, and the 7 that didn't decompose (1 with graphite)."], "members": [{"member": "Co(0001)", "note": "No temperature can be given in RPBE. With no Hubbard U, rev-vdW-DF2 forms CoO from its elements with a static energy of -1.58 eV, 32% less in size than r²SCAN+rVV10's -2.33, so it may miss an oxide. As the precursor lands, a ligand already lets go of much of its hold on the metal, so its binding includes that, and its first barriers aren't those of the whole molecule. Whether a search finds such a form is partly chance, and can make similar precursors' binding differ by over 2 eV. The precursor's carbon has no sink in the model's main runs, so any that stays shuts the face, and limits the growth by assumption. A lack of deposition by the precursor alone, or a window's upper end, is therefore no sign that it's stable. In the other limit, if its carbon can also become graphite with no barrier, which may be too easy, the precursor alone first goes on depositing at 175 °C in rev-vdW-DF2. Only bare C atoms and chains become graphite, so any other fragments can jam the face, and delay that by over 100 K. Near or below the simulated amounts of C*, DFT's layers rebuild the face or react, so their saturation is unsure, and a real face may go on reacting.", "rev-vdW-DF2": 448.0, "r²SCAN+rVV10": 473.0, "optB88-vdW": 423.0}, {"member": "CoSi(100)", "note": "No temperature can be given in RPBE. The precursor's carbon has no sink in the model's main runs, so any that stays shuts the face, and limits the growth by assumption. A lack of deposition by the precursor alone, or a window's upper end, is therefore no sign that it's stable. In the other limit, if its carbon can also become graphite with no barrier, which may be too easy, the precursor alone first goes on depositing at 325 °C in rev-vdW-DF2. Only bare C atoms and chains become graphite, so any other fragments can jam the face, and delay that by over 100 K.", "rev-vdW-DF2": 598.0, "r²SCAN+rVV10": 923.0, "optB88-vdW": 923.0}, {"member": "CoSi₂(110)", "note": "No temperature can be given in rev-vdW-DF2, r²SCAN+rVV10, optB88-vdW and RPBE. The precursor's carbon has no sink in the model's main runs, so any that stays shuts the face, and limits the growth by assumption. A lack of deposition by the precursor alone, or a window's upper end, is therefore no sign that it's stable. In the other limit, if its carbon can also become graphite with no barrier, which may be too easy, the precursor alone still stops up to 650 °C in rev-vdW-DF2. Other residues, or fragments that don't reach bare C, can still shut the face, so that is no sign of stability either."}, {"member": "CoSi₂(111)", "note": "No temperature can be given in rev-vdW-DF2, r²SCAN+rVV10, optB88-vdW and RPBE. Any metal from the precursor by itself grows at this compound face's rates, though it would soon cover the face, so such growth may be false. The precursor's carbon has no sink in the model's main runs, so any that stays shuts the face, and limits the growth by assumption. A lack of deposition by the precursor alone, or a window's upper end, is therefore no sign that it's stable. In the other limit, if its carbon can also become graphite with no barrier, which may be too easy, the precursor alone still stops up to 650 °C in rev-vdW-DF2. Other residues, or fragments that don't reach bare C, can still shut the face, so that is no sign of stability either."}], "agreement": {"margin": 25.0, "all methods": {"on_each_member's_sign": {"agree": 2, "disagree": 0}, "on_each_pair's_order": {"agree": 1, "disagree": 0}}, "r²SCAN+rVV10 against rev-vdW-DF2": {"on_each_member's_sign": {"agree": 2, "disagree": 0}, "on_each_pair's_order": {"agree": 1, "disagree": 0}, "mean_difference": 175.0, "mean_absolute_difference_as_percent_of_the_mean_size": 33.5, "mean_absolute_difference_in_changes_between_members_as_percent_of_their_mean_size": 200.0}, "optB88-vdW against rev-vdW-DF2": {"on_each_member's_sign": {"agree": 2, "disagree": 0}, "on_each_pair's_order": {"agree": 1, "disagree": 0}, "mean_difference": 150.0, "mean_absolute_difference_as_percent_of_the_mean_size": 33.5, "mean_absolute_difference_in_changes_between_members_as_percent_of_their_mean_size": 233.3}}}, {"quantity": "the width of the film's window of self-limited growth up to 400 °C, in K (25 for each temperature in it)", "methods_and_checks": ["Our own mean-field simulations of thermal ALD on one face of the film, every 25 °C from 50 to 650 °C, with rate constants from plane-wave DFT: rev-vdW-DF2's structures and vibrations, and each functional's single points. Doses are 10 Pa of the precursor for 2 s and 100 Pa of each co-reactant for 10 s. optB88-vdW is close kin to rev-vdW-DF2, and RPBE has no dispersion, which can give a molecule a false barrier to landing. The model has only the film's own surface and buries free carbon only where a quantity says so, so it can miss the decomposition that ends a real window. It assumes that by-products never return, so that an uphill cycle can run, that a dose of Si or B limits itself, and that just one layer of a compound film can react in a cycle, and mixes freely. It also assumes that H and a co-reactant's own species don't crowd the precursor's, though in DFT's layers they do. Many windows rest on that, so a note gives rev-vdW-DF2's value with shared crowding where it differs. Each cycle has its own list of steps, whose choice can change a carbon-bearing precursor's growth hundreds of times, and decide whether there is any. A full layer can jam, since a step's products need their whole size in it, which can give a false lack of growth. Growth can be very sensitive to those sizes: making one residue 7% smaller cut one cycle's a hundredfold, and giving fragments that differ only in H their own sizes, in place of one, moved some onsets by over 200 K, in several functionals alike. Growth counts as the film's where it's near its composition, the precursor doesn't go on depositing with its residues, and no one foreign solid stays favoured, with over one atom a nm² of its foreign elements on the face, through all the doses (in unlimited growth, the precursor's) of the last cycle, or of most of the last ones where they swing. One usually is after some dose, so a real film may be impure. Growth doesn't count as self-limited where a longer dose of the precursor, or of a co-reactant with Al or Zn, was found to raise the deposit steeply, to several layers. All four functionals put every checked deposition from a halide, a carbonyl or RuO4 too far uphill, by about half of its enthalpy's mean size, so a lack of growth, or etching, may be false even where they agree. This model missed our pass mark against published processes (70% of each outcome right, and temperatures within 50 K, better than guessing their median and 75% in order). So did an earlier version, whose cases guided its changes. It ran at its own doses, on flat faces, and is fitted to no case, but wasn't built blind to any. Growth counted, self-limited or not, at any temperature that the paper tried, unless one foreign solid stayed favoured. The figures are rev-vdW-DF2's. Its new cases are too few for a pass. Of 6 processes that grew the metal, it grew it in 3, but all of those are just old cases with one more dose. In 6 that grew an oxide or a nitride, it grew no metal, but nothing else either. For 7 precursors, its temperatures of decomposition were a mean 219 K from the published ones (42% of the absolute temperature; +162 K with its sign), or 120 K (23%; +40 K) if their carbon can become graphite, against 85 K for guessing their median. Many of the published ones are only upper bounds, and one is disputed. On the old cases, which are no test of the changes, it grew the metal in 19 of the 24 that did (RPBE in 4, and rev-vdW-DF2 in 2 if every adsorbate crowds every other), and wrongly in 3 of the 11 that didn't. It was off by 78 K (16%; +58 K) in 18 lowest reported temperatures of growth, against 47 K for guessing, and by 267 K (50%; +255 K) in 8 of decomposition, or 126 K (24%; +37 K) with graphite, against 86 K. Temperatures outside 50 to 650 °C count as those ends, and without graphite 9 of the 15 precursors didn't decompose below 650 °C. Most of the processes that grew the metal burn the ligands of Ru, Rh or Ir, and none confirms the model's growth from a chloride, or of a silicide or an aluminide. The model also missed our pass mark on published processes for Co, Cu, Ni, Pt, W and four nitrides, with no silicide or aluminide among them. They were listed beforehand, but the model was then changed after runs on closely related cycles, and a few weren't calculated. In rev-vdW-DF2 it grew the metal in 13 of 15 that did (7 if every adsorbate crowds every other, and 4 in RPBE), though two of those were only a Cu precursor's own decomposition. The count stayed at 13 until more of nitrogen's steps were added, which made it 14, but that came after these results had been seen, so the gain is no test. It grew the metal in just 2 of 12 more that had been set aside as poorer tests. It grew a conducting nitride in 2 of 10 that did, and only from 450 °C. Of 28 that gave an oxide, another nitride or nothing, it wrongly grew the conductor in 11 (4 with that crowding), and nothing in 14. With O₂ or O₃ as the only co-reactant, all 12 processes of Co, Cu, Ni and W really gave oxides, but it gave the metal in 7. It was off by a mean 122 K (23% of the absolute temperature; +89 K with its sign) in 11 lowest reported temperatures of growth, most of all on the nitrides, against 79 K for guessing their median. In 11 temperatures of decomposition, many only bounds and none on Cu or Ni, it was off by 264 K (51%; +264 K), or 135 K (26%; +84 K) with graphite, against 66 K. Those figures count as 650 °C the 2 that didn't grow below that, and the 7 that didn't decompose (1 with graphite)."], "members": [{"member": "Co(0001)", "note": "With no Hubbard U, rev-vdW-DF2 forms CoO from its elements with a static energy of -1.58 eV, 32% less in size than r²SCAN+rVV10's -2.33, so it may miss an oxide. As the precursor lands, a ligand already lets go of much of its hold on the metal, so its binding includes that, and its first barriers aren't those of the whole molecule. Whether a search finds such a form is partly chance, and can make similar precursors' binding differ by over 2 eV. The precursor's carbon has no sink in the model's main runs, so any that stays shuts the face, and limits the growth by assumption. A lack of deposition by the precursor alone, or a window's upper end, is therefore no sign that it's stable. In the other limit, if its carbon can also become graphite with no barrier, which may be too easy, the precursor alone first goes on depositing at 175 °C in rev-vdW-DF2. Only bare C atoms and chains become graphite, so any other fragments can jam the face, and delay that by over 100 K. Near or below the simulated amounts of C*, DFT's layers rebuild the face or react, so their saturation is unsure, and a real face may go on reacting.", "rev-vdW-DF2": 0.0, "r²SCAN+rVV10": 0.0, "optB88-vdW": 0.0, "RPBE": 0.0}, {"member": "CoSi(100)", "note": "The precursor's carbon has no sink in the model's main runs, so any that stays shuts the face, and limits the growth by assumption. A lack of deposition by the precursor alone, or a window's upper end, is therefore no sign that it's stable. In the other limit, if its carbon can also become graphite with no barrier, which may be too easy, the precursor alone first goes on depositing at 325 °C in rev-vdW-DF2. Only bare C atoms and chains become graphite, so any other fragments can jam the face, and delay that by over 100 K.", "rev-vdW-DF2": 0.0, "r²SCAN+rVV10": 0.0, "optB88-vdW": 0.0, "RPBE": 0.0}, {"member": "CoSi₂(110)", "note": "The precursor's carbon has no sink in the model's main runs, so any that stays shuts the face, and limits the growth by assumption. A lack of deposition by the precursor alone, or a window's upper end, is therefore no sign that it's stable. In the other limit, if its carbon can also become graphite with no barrier, which may be too easy, the precursor alone still stops up to 650 °C in rev-vdW-DF2. Other residues, or fragments that don't reach bare C, can still shut the face, so that is no sign of stability either.", "rev-vdW-DF2": 0.0, "r²SCAN+rVV10": 0.0, "optB88-vdW": 0.0, "RPBE": 0.0}, {"member": "CoSi₂(111)", "note": "Any metal from the precursor by itself grows at this compound face's rates, though it would soon cover the face, so such growth may be false. The precursor's carbon has no sink in the model's main runs, so any that stays shuts the face, and limits the growth by assumption. A lack of deposition by the precursor alone, or a window's upper end, is therefore no sign that it's stable. In the other limit, if its carbon can also become graphite with no barrier, which may be too easy, the precursor alone still stops up to 650 °C in rev-vdW-DF2. Other residues, or fragments that don't reach bare C, can still shut the face, so that is no sign of stability either.", "rev-vdW-DF2": 0.0, "r²SCAN+rVV10": 0.0, "optB88-vdW": 0.0, "RPBE": 0.0}], "agreement": {"margin": 25.0, "all methods but RPBE": {"on_each_member's_sign": {"agree": 0, "disagree": 0, "too_close_to_tell": 4}, "on_each_pair's_order": {"agree": 0, "disagree": 0, "too_close_to_tell": 6}}, "all methods": {"on_each_member's_sign": {"agree": 0, "disagree": 0, "too_close_to_tell": 4}, "on_each_pair's_order": {"agree": 0, "disagree": 0, "too_close_to_tell": 6}}, "r²SCAN+rVV10 against rev-vdW-DF2": {"on_each_member's_sign": {"agree": 0, "disagree": 0, "too_close_to_tell": 4}, "on_each_pair's_order": {"agree": 0, "disagree": 0, "too_close_to_tell": 6}, "mean_difference": 0.0, "mean_absolute_difference_as_percent_of_the_mean_size": null, "mean_absolute_difference_in_changes_between_members_as_percent_of_their_mean_size": null}, "optB88-vdW against rev-vdW-DF2": {"on_each_member's_sign": {"agree": 0, "disagree": 0, "too_close_to_tell": 4}, "on_each_pair's_order": {"agree": 0, "disagree": 0, "too_close_to_tell": 6}, "mean_difference": 0.0, "mean_absolute_difference_as_percent_of_the_mean_size": null, "mean_absolute_difference_in_changes_between_members_as_percent_of_their_mean_size": null}, "RPBE against rev-vdW-DF2": {"on_each_member's_sign": {"agree": 0, "disagree": 0, "too_close_to_tell": 4}, "on_each_pair's_order": {"agree": 0, "disagree": 0, "too_close_to_tell": 6}, "mean_difference": 0.0, "mean_absolute_difference_as_percent_of_the_mean_size": null, "mean_absolute_difference_in_changes_between_members_as_percent_of_their_mean_size": null}}}]}